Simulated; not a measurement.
{"property": "binding of a point defect to a dislocation", "host": "Nb", "host_structure": "bcc", "dislocation": "1/2⟨111⟩ 71° mixed dislocation", "burgers_vector": "1/2⟨111⟩, 2.83 Å long", "line": "⟨111⟩", "glide_plane": "{110}", "defect": "Pt in place of Nb", "series": ["Substitutes for Nb, and its vacancy, at the 1/2⟨111⟩ 71° mixed dislocation in Nb, by defect", "Pt in place of Nb at the dislocations of Nb, by dislocation", "Substitutional Pt at the 1/2⟨111⟩ 71° mixed dislocation in bcc elements, by host"], "definition": "The defect's energy in the perfect crystal less that at its best place found at the core, each over the same cell without it, so that a positive value means attraction. The defect is defined by the atoms added and removed, and may take any shape.", "cell": "A periodic cell of 414 atoms, 8.5 Å long along the line, has two straight dislocations of opposite sign. Each lies 19 Å from the nearest other, and the cell was strained to cancel its mean normal stresses across the line, which leaves shear stresses of up to 0.2 GPa. One dislocation takes the defect.", "method": "Plane-wave PAW DFT in our DFT code, at 0 K, with no vibrations or spin–orbit coupling. Every run has a cutoff of 330 eV (the middle of its fade, and below the program's default for many elements) and Gaussian smearing of 0.25 eV. PBEsol relaxed the structures, at its own lattice. The values in r²SCAN and RPBE are single points on those, scaled to each one's own volume. Each supercell's energy follows our DFT code's search for lower electronic states, magnetic ones included. The reference is a perfect supercell of 216 atoms with the same length along the line. Forces are under 0.02 eV/Å, with the atoms over 11 Å across the line from the defect held, on a 1×1×2 k-mesh that is shifted by a quarter step. Half-shifted meshes of 2×2×7 and 3×3×7 in the two cells, run from the same moments with no new search, change PBEsol's binding by +0.08 eV, which is added to each method's value. They also decide between places within 0.08 eV.", "search": "At the core the learned potential PET-MAD made 32 relaxations, from unlike sites and from random leaps. DFT relaxed 4 structures: the lowest of those and some sites picked for their strain or bonding. The perfect crystal was searched likewise, with 1 in DFT.", "known_errors": "This kind of calculation narrowly missed its check against measurements. r²SCAN gave 9 of 13 bindings within a factor of 1.5 (median error 18%), while H in Al, N in Fe, O in Ta and Ag in Al were 36 to 70% too weak. Differences between like cases had 13 of 16 signs right, but a median error of 53%, where 50% was allowed. That covers only the hosts Al, Fe, Ni, Cu, Ag, Ta and W. In a test with embedded-atom potentials, this cell bound a vacancy 14% more strongly in W and 15% more strongly in Fe than a cell over twice as wide. In 5 DFT repeats, a line at least half as long again changed the binding by 0.015 eV (3%) on average. In 11 random cases, a search twice as wide and from another seed changed none by over 0.03 eV (3%). On nine bindings in Al, Cu, Mo and W, eight of them in smaller cells, r²SCAN in VASP differed by 0.012 eV (2%) on average, and by at most 0.035 eV (9%). On 27 in Al, Nb and Ta it differed by 0.029 eV (4%) on average, and most for Fe, whose moments differed too: by 0.12 eV (14%) in Ta, and by 0.23 eV in Nb, where our DFT code found no binding. In 58 tests of r²SCAN, PBEsol and RPBE on small cells, these settings gave forces within 0.5% of those at 600 eV with the default cores.", "binding_energy_eV": {"PBEsol": 0.03, "r²SCAN": 0.05, "RPBE": 0.09}, "agreement": "At least one is within 0.03 eV of zero, so the sign is unsure. They span 0.06 eV, or 106% of their mean size.", "by_place": {"about": "PBEsol's binding at each unlike place that it relaxed, on the relaxations' mesh, plus the finer meshes' change of the best place's binding. So the other rows can be 0.1 eV off.", "columns": ["x from the core's middle (Å)", "y", "the clean site's volume (% over the crystal's)", "nearest atoms", "binding (eV)"], "rows": [[1.3, -0.8, -4.1, "12 Nb at 2.59–3.19 Å", 0.03], [14.1, 0.1, -0.1, "14 Nb at 2.82–3.26 Å", -0.03, "between the dislocations"], [1.3, -5.4, -1.7, "14 Nb at 2.76–3.27 Å", -0.12], [1.6, 2.0, 10.0, "12 Nb at 2.73–3.35 Å", -0.52]]}, "structures_in_PBEsol": {"about": "Of the main states. Atoms are given in Å from the guest, with z along the line, and at the core y normal to {110}. The crystal's nearest neighbours are 2.83 Å apart. A Löwdin charge depends on its basis, and suits only a comparison of the two places.", "clean_core": {"atoms_unlike_the_crystal's_by_common_neighbour_analysis_in_2.83_ang_of_line": {"other": 4}}, "at_the_core": {"ang_from_the_core's_middle": 1.5, "side": "the extra half-plane's (compressed)", "clean_site's_Voronoi_volume_percent_over_the_crystal's": -4.1, "nearest_atoms": "12 Nb at 2.59–3.19 Å", "ang_off_its_site": 0.14, "host_atoms_that_moved_over_0.3_bonds": 0, "Lowdin_charge_e": 0.41, "moment_added_to_the_cell_muB": 0.0, "atoms": ["Pt 0.00 0.00 0.00", "Nb -2.40 0.20 -0.95", "Nb 2.42 0.39 0.86", "Nb 1.33 -2.15 -1.01", "Nb -1.24 -2.26 0.96", "Nb -0.05 0.10 -2.80", "Nb -0.02 0.10 2.82", "Nb 0.22 2.58 -1.26", "Nb -2.36 0.15 1.83", "Nb 0.24 2.57 1.52", "Nb 2.37 0.38 -1.95", "Nb 1.35 -2.16 1.83", "Nb -1.25 -2.25 -1.88", "Nb -2.86 2.67 0.29", "Nb 3.18 2.81 -0.24"]}, "in_the_perfect_crystal": {"nearest_atoms": "14 Nb at 2.82–3.25 Å", "ang_off_its_site": 0.0, "host_atoms_that_moved_over_0.3_bonds": 0, "Lowdin_charge_e": 0.39, "moment_added_to_the_cell_muB": 0.0, "atoms": ["Pt 0.00 0.00 0.00", "Nb 0.00 0.00 -2.82", "Nb 0.00 0.00 2.82", "Nb -2.67 0.00 -0.95", "Nb -1.34 -2.31 0.95", "Nb 1.34 2.31 -0.95", "Nb 2.67 0.00 0.95", "Nb 1.34 -2.31 -0.95", "Nb -1.33 2.31 0.95", "Nb -1.32 -2.30 -1.88", "Nb 1.32 2.30 1.88", "Nb -2.65 0.00 1.88", "Nb 1.33 -2.30 1.88", "Nb 2.65 0.00 -1.88", "Nb -1.33 2.30 -1.88"]}}, "run_times": ["PBEsol relaxation of the host alone in the dipole's cell, with a search for lower electronic states, in our DFT code (414 atoms): 89 s on one H100.", "a search of a defect's sites and shapes, with the learned potential PET-MAD, 2 runs (216 to 414 atoms): 66 to 106 s each on 16 vCPUs (AMD EPYC 9755, Intel Xeon).", "PBEsol relaxation of the defect in the dipole's cell, with a search for lower electronic states, in our DFT code, 4 runs (414 atoms): 84 to 92 s each on one H100.", "PBEsol single point of the host alone in the dipole's cell, on a finer mesh, in our DFT code (414 atoms): 35 s on one H100.", "PBEsol single point of the defect in the dipole's cell, on a finer mesh, in our DFT code (414 atoms): 36 s on one H100.", "r²SCAN single point of the defect in the dipole's cell, with a search for lower electronic states, in our DFT code (414 atoms): 131 s on one H100.", "r²SCAN single point of the host alone in the dipole's cell, with a search for lower electronic states, in our DFT code (414 atoms): 125 s on one H100.", "RPBE single point of the defect in the dipole's cell, with a search for lower electronic states, in our DFT code (414 atoms): 72 s on one H100.", "RPBE single point of the host alone in the dipole's cell, with a search for lower electronic states, in our DFT code (414 atoms): 71 s on one H100.", "PBEsol relaxation of the host alone in the perfect supercell, with a search for lower electronic states, in our DFT code (216 atoms): 707 s on 16 vCPUs (AMD EPYC).", "PBEsol relaxation of the defect in the perfect supercell, with a search for lower electronic states, in our DFT code (216 atoms): 28 s on one H100.", "PBEsol single point of the host alone in the perfect supercell, on a finer mesh, in our DFT code (216 atoms): 22 s on one H200.", "PBEsol single point of the defect in the perfect supercell, on a finer mesh, in our DFT code (216 atoms): 21 s on one H100.", "r²SCAN single point of the defect in the perfect supercell, with a search for lower electronic states, in our DFT code (216 atoms): 42 s on one H100.", "r²SCAN single point of the host alone in the perfect supercell, with a search for lower electronic states, in our DFT code (216 atoms): 1,597 s on 16 vCPUs (AMD EPYC).", "RPBE single point of the defect in the perfect supercell, with a search for lower electronic states, in our DFT code (216 atoms): 26 s on one H100.", "RPBE single point of the host alone in the perfect supercell, with a search for lower electronic states, in our DFT code (216 atoms): 891 s on 16 vCPUs (AMD EPYC)."]}